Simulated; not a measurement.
{"material": "I4/mmm Sr₂ZnN₂(001) on Amm2 SrNb₆O₁₆(010)", "family": "junctions of semiconductors and insulators", "design": {"substrate": "SrNb6O16", "film": "Sr2ZnN2", "fit": 1}, "method": "One abrupt interface between two stoichiometric slabs in vacuum, at 0 K, with the film strained to the substrate. Indices are on the axes of each space group's standard setting. Each crystal was relaxed beforehand in r²SCAN+rVV10 in VASP. The learned potential PET-MAD ranked its faces and endings, and with D3 chose the arrangement, and but for magnetic metals and some other magnets set the film's thinning and inner displacements and each slab's far face, which DFT holds as they are. r²SCAN+rVV10 in our DFT code (PAW, 480 eV, dipole correction) relaxed up to 6 Å on each side of the interface, and the same atoms of each slab alone, for up to three pairs of endings. The values are those of the pair with the highest work of separation less the cost of its two cuts, which is the potential's less what the bare slabs gain in DFT. Band edges are those of the unstrained bulk crystals in HSE06, plus any spin–orbit shift from r²SCAN in VASP, lined up by the atoms' potentials in each slab's middle, and followed to the interface along any field there.", "check_against_measurements": {"summary": "The valence offsets were compared with published measurements on 103 pairs, whatever face was measured, and the conduction offsets on 40, many of them derived from measured gaps. They were 0.91 and 0.93 eV off (root mean square). Half of the valence offsets were within 0.38 eV, but 19 missed by over 1 eV, and the worst by 3.9 eV. Sorted afterwards, those with a face that is said to be made neutral by a partly filled plane, or with a warning of a field, did no better than predicting no change, and those with a gap of over 6 eV were about 1.2 eV off. The work and the dipole are unchecked. About a fifth of the library was added after this comparison: most of its magnets, ordered alloys and semimetals, every crystal of over 24 atoms, and those with Pr, Nd or a noble gas.", "properties": {"valence offset": {"bar": "missed, with a mean error in a change of 0.92 eV, against a bar of 0.35 and 1.76 for predicting no change", "least_change_taken_as_resolved": "0.95 eV"}, "conduction offset": {"bar": "missed, with a mean error in a change of 0.70 eV, against a bar of 0.35 and 1.42 for predicting no change", "least_change_taken_as_resolved": "0.95 eV"}}}, "known_limit": "Our DFT code often warns that a k-mesh, which is shifted off Γ, lacks the crystal's symmetry. For 107 bulk crystals with that warning, the HSE06 gaps were within 0.1 eV of VASP's. Its effect on the slabs is untested.", "warnings": ["Nothing tests how far the two crystals would react in time, or whether this interface could be grown. Other faces, endings or oxygen contents can give very different values."], "caution": "Some of these results are doubtful; see the notes after them.", "substrate": {"formula": "SrNb6O16", "space_group": "Amm2", "lattice_lengths_A": [3.858, 10.317, 14.805], "face": "(010)", "cells_in_the_ending": 1, "outer_planes_before_relaxing": "O₂, Nb₂O₃ at 0.6 Å, Nb₂O₃ at 1.9 Å, O₃ at 2.5 Å (the cut goes through a plane of O₃, and leaves it partly filled, with O₂)", "on_the_relaxed_bare_face": "each element's outermost atom lies at a depth of 0.0 Å for O, 0.8 Å for Nb and 4.2 Å for Sr", "hse06_gap_eV": 3.14, "r2scan_rvv10_gap_without_spin_orbit_coupling_eV": 2.19, "spin_orbit_coupling_included": true, "bare_ionisation_energy_eV": 8.37, "bare_electron_affinity_eV": 5.23}, "film": {"formula": "Sr2ZnN2", "space_group": "I4/mmm", "lattice_lengths_A": [3.841, 3.841, 12.784], "face": "(001)", "cells_in_the_ending": 1, "outer_planes_before_relaxing": "SrN, Zn at 2.0 Å", "on_the_relaxed_bare_face": "each element's outermost atom lies at a depth of 0.0 Å for Sr, 0.3 Å for N and 2.1 Å for Zn", "note": "The lattice lengths are the unstrained crystal's, and the bare levels the strained film's.", "hse06_gap_eV": 1.62, "r2scan_rvv10_gap_without_spin_orbit_coupling_eV": 1.08, "spin_orbit_coupling_included": true, "bare_ionisation_energy_eV": 2.04, "bare_electron_affinity_eV": 0.42}, "fit": "4 cells of Sr₂ZnN₂(001) on 1 of SrNb₆O₁₆(010), with [010] along [100], in 57.1 Å² and 172 atoms; the film is strained by +0.4% and −3.6% in the plane and +0.8% along its normal", "values": {"valence_offset_eV": 2.4, "conduction_offset_eV": 0.88, "work_of_separation_J_per_m2": 2.41, "shortest_distance_across_A": 1.89, "interface_dipole_eV": -3.92, "alignment": "staggered (type II), with the lower conduction edge in SrNb₆O₁₆ and the higher valence edge in Sr₂ZnN₂"}, "standard_errors": {"valence_offset_eV": 0.2, "conduction_offset_eV": 0.2, "interface_dipole_eV": 0.2}, "definitions": {"valence_offset_eV": "The film's valence edge less the substrate's.", "conduction_offset_eV": "The film's conduction edge less the substrate's.", "work_of_separation_J_per_m2": "The energy to part the interface into two relaxed slabs, with the film still strained.", "shortest_distance_across_A": "The shortest distance between an atom of the substrate and one of the film.", "interface_dipole_eV": "How far joining raises the film's levels against the substrate's, from where a common vacuum level puts them.", "standard_errors": "Rough allowances for tied endings, a field in a slab, charge in r²SCAN's bands or a semimetal's gap on the k-mesh. They aren't statistical, and leave out the method's own error."}, "search": ["the learned potential PET-MAD, with D3's dispersion, relaxed 32 placings of 2 pairs of endings, and has a work of separation of 2.45 J/m² for this one", "SrNb₆O₁₆ ends, before relaxing and in one cell of its face, in O₂, Nb₂O₃ at 0.6 Å, Nb₂O₃ at 1.9 Å, O₃ at 2.5 Å (the cut goes through a plane of O₃, and leaves it partly filled, with O₂)", "Sr₂ZnN₂ ends, before relaxing and in one cell of its face, in SrN, Zn at 2.0 Å"], "other_endings": ["in the same DFT with SrNb₆O₁₆ ending in O, SrNb₂O₄ at 1.3 Å, O₃ at 2.7 Å (the cut goes through a plane of O₃, and leaves it partly filled, with O), which ranks 1.03 J/m² behind: valence offset +2.67 eV, conduction offset +1.15 eV, dipole −2.87 eV and work of separation 1.40 J/m², with a bare ionisation energy of 7.58 eV for SrNb₆O₁₆ and N–Nb nearest across (its joined cell's furthest atom, of Sr, moved 1.31 Å; less sure, for a field in a slab, charge in r²SCAN's own bands, states deep in a bare slab's gap and a rearranged joined cell)"], "bonding": "shortest distance across 1.89 Å (N–Nb, the film's atom first); contacts within 1.17 times their covalent radii and 0.7 Å of both atoms' shortest: N–Nb 3.5 per nm² at 1.89–1.97 Å, Sr–O 26.3 per nm² at 2.60–2.92 Å", "structure": {"cell_A": [[3.858, 0.0, 0.0], [0.0, 14.805, 0.0], [0.0, 0.0, 60.48]], "symbols": "O Sr Nb Nb O O O O O O O O Nb Nb O O O O Nb Nb O O O O Sr Nb Nb O O O O O O O O Nb Nb O O O O Nb Nb O O O O Sr Nb Nb O O O O O O O O Nb Nb O O O O Nb Nb O O O O Sr Nb Nb O O O O O O O O Nb Nb O O O O Nb Nb O O O Sr N Zn N Sr Sr N Zn N Sr Sr N Zn N Sr Sr N Zn N Sr Sr N Zn N Sr Sr N Zn N Sr Sr N Zn N Sr Sr N Zn N Sr Sr N Zn N Sr Sr N Zn N Sr Sr N Zn N Sr Sr N Zn N Sr Sr N Zn N Sr Sr N Zn N Sr Sr N Zn N Sr Sr N Zn N Sr", "substrate_atoms": 92, "positions_from_the_learned_potential_A": [[1.88, 4.42, 7.6], [3.81, 14.71, 9.48], [1.95, 2.94, 8.68], [1.77, 5.99, 8.98], [3.84, 2.37, 8.32], [3.8, 5.82, 8.81], [1.9, 7.83, 8.78], [1.89, 13.29, 9.11], [1.93, 4.09, 10.11], [1.89, 1.36, 10.0], [1.92, 10.43, 10.1], [3.83, 12.46, 10.77], [1.87, 12.25, 10.62], [2.07, 8.61, 10.61], [0.02, 8.45, 10.73], [1.9, 6.43, 10.9], [1.91, 14.03, 11.88], [3.81, 1.2, 11.78], [1.78, 1.2, 11.99], [2.03, 4.88, 12.17], [0.01, 5.12, 12.22], [1.94, 3.05, 12.55], [1.92, 8.69, 12.58], [1.92, 11.68, 12.68], [0.0, 7.4, 13.92], [1.93, 10.23, 13.92], [1.93, 13.39, 13.92], [0.0, 10.0, 13.92], [0.0, 13.27, 13.92], [1.93, 0.62, 13.92], [1.93, 5.73, 13.92], [1.93, 11.66, 15.21], [1.93, 8.65, 15.24], [1.93, 3.18, 15.44], [0.0, 5.34, 15.69], [1.93, 5.0, 15.8], [1.93, 1.25, 15.84], [0.0, 1.27, 15.85], [1.93, 13.99, 15.91], [1.93, 6.59, 17.09], [0.0, 8.67, 17.15], [1.93, 8.65, 17.16], [1.93, 12.4, 17.2], [0.0, 12.74, 17.31], [1.93, 10.58, 17.57], [1.93, 1.25, 17.77], [1.93, 4.26, 17.79], [0.0, 14.8, 19.08], [1.93, 2.82, 19.08], [1.93, 5.99, 19.08], [0.0, 2.59, 19.08], [0.0, 5.86, 19.08], [1.93, 8.02, 19.08], [1.93, 13.13, 19.08], [1.93, 4.26, 20.37], [1.93, 1.25, 20.39], [1.93, 10.58, 20.6], [0.0, 12.74, 20.85], [1.93, 12.4, 20.96], [1.93, 8.65, 21.0], [0.0, 8.67, 21.01], [1.93, 6.59, 21.07], [1.93, 13.99, 22.25], [0.0, 1.27, 22.31], [1.93, 1.25, 22.32], [1.93, 5.0, 22.36], [0.0, 5.34, 22.47], [1.93, 3.18, 22.81], [1.93, 8.77, 22.92], [1.9, 11.71, 22.98], [0.01, 7.52, 24.02], [2.0, 10.22, 24.38], [1.79, 13.41, 24.17], [0.01, 10.05, 24.35], [3.84, 13.47, 24.41], [1.94, 0.66, 24.32], [1.93, 5.87, 24.16], [1.92, 11.81, 25.44], [1.92, 8.58, 25.53], [1.93, 3.49, 26.46], [3.86, 5.51, 25.93], [1.93, 5.24, 25.99], [1.9, 1.25, 26.33], [0.01, 1.58, 26.27], [1.89, 14.17, 26.63], [1.92, 6.38, 27.52], [3.84, 8.31, 27.55], [1.91, 8.43, 27.59], [1.85, 12.32, 27.53], [3.8, 12.38, 27.44], [1.89, 10.35, 27.63], [1.98, 1.5, 28.2], [2.04, 5.21, 52.88], [0.11, 7.05, 52.56], [0.1, 7.06, 50.74], [0.1, 7.05, 48.92], [2.03, 5.2, 48.73], [0.1, 7.06, 46.36], [2.03, 5.2, 46.15], [2.03, 5.21, 44.32], [2.03, 5.2, 42.5], [0.1, 7.06, 42.29], [2.03, 5.2, 39.92], [0.1, 7.06, 39.71], [0.1, 7.06, 37.88], [0.1, 7.06, 36.05], [2.03, 5.2, 35.84], [0.1, 7.01, 33.48], [2.04, 5.27, 33.28], [1.98, 8.63, 31.41], [1.92, 8.41, 29.59], [0.0, 6.36, 29.27], [2.04, 1.51, 52.88], [0.11, 3.35, 52.56], [0.1, 3.36, 50.74], [0.1, 3.35, 48.92], [2.03, 1.5, 48.73], [0.1, 3.35, 46.36], [2.03, 1.5, 46.15], [2.03, 1.5, 44.32], [2.03, 1.5, 42.5], [0.1, 3.35, 42.29], [2.03, 1.5, 39.92], [0.1, 3.35, 39.71], [0.1, 3.35, 37.88], [0.1, 3.35, 36.05], [2.03, 1.5, 35.84], [0.12, 3.37, 33.49], [2.09, 1.7, 33.49], [2.0, 4.88, 31.5], [1.95, 4.54, 29.74], [0.05, 3.15, 28.55], [2.04, 12.61, 52.88], [0.11, 14.46, 52.56], [0.1, 14.46, 50.74], [0.1, 14.46, 48.92], [2.03, 12.61, 48.73], [0.1, 14.46, 46.36], [2.03, 12.61, 46.15], [2.03, 12.61, 44.32], [2.03, 12.61, 42.5], [0.1, 14.46, 42.29], [2.03, 12.61, 39.92], [0.1, 14.46, 39.71], [0.1, 14.46, 37.88], [0.1, 14.46, 36.05], [2.03, 12.61, 35.84], [0.08, 14.45, 33.4], [2.02, 12.56, 33.21], [1.93, 1.31, 31.74], [1.57, 14.75, 30.66], [3.6, 14.51, 29.12], [2.04, 8.91, 52.88], [0.11, 10.76, 52.56], [0.1, 10.76, 50.74], [0.1, 10.76, 48.92], [2.03, 8.91, 48.73], [0.1, 10.76, 46.36], [2.03, 8.91, 46.15], [2.03, 8.91, 44.32], [2.03, 8.91, 42.5], [0.1, 10.76, 42.29], [2.03, 8.91, 39.92], [0.1, 10.76, 39.71], [0.1, 10.76, 37.88], [0.1, 10.76, 36.05], [2.03, 8.91, 35.84], [0.09, 10.79, 33.41], [2.03, 8.89, 33.18], [1.88, 12.95, 31.36], [1.89, 12.36, 29.42], [3.81, 10.46, 29.31]], "relaxed_positions_A": [[1.88, 4.42, 7.6], [3.81, 14.71, 9.48], [1.95, 2.94, 8.68], [1.77, 5.99, 8.98], [3.84, 2.37, 8.32], [3.8, 5.82, 8.81], [1.9, 7.83, 8.78], [1.89, 13.29, 9.11], [1.93, 4.09, 10.11], [1.89, 1.36, 10.0], [1.92, 10.43, 10.1], [3.83, 12.46, 10.77], [1.87, 12.25, 10.62], [2.07, 8.61, 10.61], [0.02, 8.45, 10.73], [1.9, 6.43, 10.9], [1.91, 14.03, 11.88], [3.81, 1.2, 11.78], [1.78, 1.2, 11.99], [2.03, 4.88, 12.17], [0.01, 5.12, 12.22], [1.94, 3.05, 12.55], [1.92, 8.69, 12.58], [1.92, 11.68, 12.68], [0.0, 7.4, 13.92], [1.93, 10.23, 13.92], [1.93, 13.39, 13.92], [0.0, 10.0, 13.92], [0.0, 13.27, 13.92], [1.93, 0.62, 13.92], [1.93, 5.73, 13.92], [1.93, 11.66, 15.21], [1.93, 8.65, 15.24], [1.93, 3.18, 15.44], [0.0, 5.34, 15.69], [1.93, 5.0, 15.8], [1.93, 1.25, 15.84], [0.0, 1.27, 15.85], [1.93, 13.99, 15.91], [1.93, 6.59, 17.09], [0.0, 8.67, 17.15], [1.93, 8.65, 17.16], [1.93, 12.4, 17.2], [0.0, 12.74, 17.31], [1.93, 10.58, 17.57], [1.93, 1.25, 17.77], [1.93, 4.26, 17.79], [0.0, 14.8, 19.08], [1.93, 2.82, 19.08], [1.93, 5.99, 19.08], [0.0, 2.59, 19.08], [0.0, 5.86, 19.08], [1.93, 8.02, 19.08], [1.93, 13.13, 19.08], [1.93, 4.26, 20.37], [1.93, 1.25, 20.39], [1.93, 10.58, 20.6], [0.0, 12.74, 20.85], [1.93, 12.4, 20.96], [1.93, 8.65, 21.0], [0.0, 8.67, 21.01], [1.93, 6.59, 21.07], [1.93, 13.99, 22.25], [0.0, 1.27, 22.31], [1.93, 1.25, 22.32], [1.93, 5.0, 22.36], [0.0, 5.34, 22.47], [1.93, 3.19, 22.78], [1.93, 8.7, 22.91], [1.9, 11.71, 22.96], [0.01, 7.5, 24.09], [1.99, 10.2, 24.34], [1.8, 13.41, 24.2], [0.01, 10.04, 24.25], [3.85, 13.43, 24.35], [1.93, 0.66, 24.27], [1.93, 5.83, 24.17], [1.92, 11.76, 25.44], [1.92, 8.62, 25.53], [1.93, 3.47, 26.51], [3.86, 5.5, 25.94], [1.93, 5.22, 26.03], [1.9, 1.23, 26.3], [0.0, 1.59, 26.21], [1.9, 14.12, 26.42], [1.92, 6.4, 27.52], [3.85, 8.34, 27.57], [1.92, 8.45, 27.63], [1.88, 12.32, 27.52], [3.82, 12.48, 27.45], [1.9, 10.37, 27.65], [1.96, 1.36, 28.15], [2.01, 5.2, 52.93], [0.07, 7.04, 52.61], [0.07, 7.05, 50.79], [0.07, 7.04, 48.97], [2.0, 5.19, 48.78], [0.07, 7.04, 46.41], [2.0, 5.19, 46.2], [2.0, 5.19, 44.38], [2.0, 5.19, 42.55], [0.07, 7.04, 42.34], [2.0, 5.19, 39.97], [0.07, 7.04, 39.76], [0.07, 7.05, 37.93], [0.07, 7.04, 36.1], [2.0, 5.19, 35.89], [0.07, 6.98, 33.53], [2.01, 5.25, 33.29], [1.96, 8.63, 31.43], [1.92, 8.42, 29.6], [0.0, 6.33, 29.29], [2.01, 1.49, 52.93], [0.07, 3.34, 52.61], [0.07, 3.35, 50.79], [0.07, 3.34, 48.97], [2.0, 1.49, 48.78], [0.07, 3.34, 46.41], [2.0, 1.49, 46.2], [2.0, 1.49, 44.38], [2.0, 1.49, 42.55], [0.07, 3.34, 42.34], [2.0, 1.49, 39.97], [0.07, 3.34, 39.76], [0.07, 3.34, 37.93], [0.07, 3.34, 36.1], [2.0, 1.49, 35.89], [0.08, 3.35, 33.56], [2.05, 1.67, 33.54], [1.98, 4.85, 31.5], [1.96, 4.51, 29.72], [0.05, 3.08, 28.63], [2.01, 12.6, 52.93], [0.07, 14.45, 52.61], [0.07, 14.45, 50.79], [0.07, 14.45, 48.97], [2.0, 12.6, 48.78], [0.07, 14.45, 46.41], [2.0, 12.6, 46.2], [2.0, 12.6, 44.38], [2.0, 12.6, 42.55], [0.07, 14.45, 42.34], [2.0, 12.6, 39.97], [0.07, 14.45, 39.76], [0.07, 14.45, 37.93], [0.07, 14.45, 36.1], [2.0, 12.6, 35.89], [0.05, 14.44, 33.47], [1.99, 12.53, 33.25], [1.95, 1.32, 31.78], [1.69, 14.75, 30.67], [3.68, 14.48, 29.2], [2.01, 8.9, 52.93], [0.07, 10.75, 52.61], [0.07, 10.75, 50.79], [0.07, 10.75, 48.97], [2.0, 8.9, 48.78], [0.07, 10.75, 46.41], [2.0, 8.9, 46.2], [2.0, 8.9, 44.38], [2.0, 8.9, 42.55], [0.07, 10.75, 42.34], [2.0, 8.9, 39.97], [0.07, 10.75, 39.76], [0.07, 10.75, 37.93], [0.07, 10.75, 36.1], [2.0, 8.9, 35.89], [0.06, 10.79, 33.47], [2.0, 8.88, 33.19], [1.89, 12.93, 31.39], [1.9, 12.36, 29.42], [3.83, 10.5, 29.38]], "largest_force_eV_per_A": 0.028}, "notes_on_the_results": {"warnings": ["SrNb₆O₁₆'s bare levels, and so the dipole, are those of its partly filled plane, and may be far from a real surface's. So may the line-up, where the crystals hardly bond.", "Alone, the slab of Sr₂ZnN₂ has states deep in its gap, as a face that isn't fully reconstructed does. Its bare levels, the dipole and the work may therefore be far from a real surface's, and so may the line-up where the crystals hardly bond.", "In r²SCAN's narrower gaps the two crystals' bands overlap, so charge that passes between them may make the offsets too small.", "The joined cell has rearranged, moving an atom of N in Sr₂ZnN₂ by 1.9 Å, and another search could end elsewhere.", "The crystals have begun to react or mix, and the values include that. These atoms have lost at least half of their shortest bonds to their own crystal, and are bonded to the other: 1 Sr of Sr₂ZnN₂ (from N to O)."]}, "run_times": ["structure search with the learned potential PET-MAD and D3 (172 atoms): 486 s on 16 vCPUs (AMD EPYC).", "r²SCAN+rVV10 potentials and edges of a bulk crystal in our DFT code, 2 runs (5 to 23 atoms): 4 to 10 s each on 16 vCPUs (AMD EPYC).", "HSE06 band edges of a bulk crystal in our DFT code (23 atoms): 8 s on 60 vCPUs (AMD EPYC).", "HSE06 band edges of a bulk crystal in our DFT code (5 atoms): 6 s on 16 vCPUs (AMD EPYC).", "r²SCAN+rVV10 relaxation of a slab in our DFT code, 4 runs (92 to 172 atoms): 61 to 730 s each on 16 vCPUs (AMD EPYC, Intel Xeon).", "r²SCAN+rVV10 single point of a slab in our DFT code, 4 runs (92 to 172 atoms): 43 to 634 s each on 16 vCPUs (AMD EPYC, Intel Xeon).", "r²SCAN+rVV10 relaxation of a slab in our DFT code (80 atoms): 336 s on 16 vCPUs (Intel Xeon).", "r²SCAN+rVV10 single point of a slab in our DFT code (80 atoms): 285 s on 16 vCPUs (Intel Xeon)."]}